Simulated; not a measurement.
{"material": "Pm-3m HoHg(111) on P4₂/nmc HgI₂(001)", "family": "metals on semiconductors and insulators", "design": {"substrate": "HgI2", "film": "HoHg", "fit": 1}, "method": "One abrupt interface between two stoichiometric slabs in vacuum, at 0 K, with the film strained to the substrate. Indices are on the axes of each space group's standard setting. Each crystal was relaxed beforehand in r²SCAN+rVV10 in VASP. The learned potential PET-MAD ranked its faces and endings, and with D3 chose the arrangement, and but for magnetic metals and some other magnets set the film's thinning and inner displacements and each slab's far face, which DFT holds as they are. r²SCAN+rVV10 in our DFT code (PAW, 480 eV, dipole correction) relaxed up to 6 Å on each side of the interface, and the same atoms of each slab alone, for up to three pairs of endings. The values are those of the pair with the highest work of separation less the cost of its two cuts, which is the potential's less what the bare slabs gain in DFT. Band edges are those of the unstrained bulk crystals in HSE06, plus any spin–orbit shift from r²SCAN in VASP, lined up by the atoms' potentials in each slab's middle, and followed to the interface along any field there.", "check_against_measurements": {"summary": "The barriers were compared with published measurements on 249 pairs, whatever face was measured and with a pair's two barriers related by its measured gap, and were 0.45 eV off for electrons and 0.53 for holes (root mean square), with the largest misses on wide gaps. Their differences between two substrates under one metal beat predicting none, though for electrons only narrowly without the gaps of over 5 eV, but those between two metals on one substrate didn't: they were 0.44 eV off against 0.38, though 70% of those measured at 0.2 eV or more had the right sign. The works were compared with those of 62 pairs, mostly from liquid drops on ceramics or glass and then raised by 28% (the median by which the solid metals' calculated surface energies exceed their liquids' measured surface tensions), and were 0.76 J/m² too high on average, most of all on nitrides, SiC and diamond, and their differences were worse than predicting none (1.04 against 0.54 J/m²). The dipole is unchecked. Where two metals' barriers were calculated to differ by 0.65 eV or more, the measured difference was typically a third of that, so a ranking of metals is the calculation's, and may not hold in real contacts. The 25 electron barriers that were calculated at 0.6 eV or less, with 1.5 eV or more for holes, were 0.5 eV too low on average. About a fifth of the library was added after this comparison: most of its magnets, ordered alloys and semimetals, every crystal of over 24 atoms, and those with Pr, Nd or a noble gas. Eleven electron barriers with those metals, seven of them Cr's, were then 0.77 eV off, or 0.43 without Cr on BN, which was 2.2 eV too low. Three more were stopped unfinished.", "properties": {"electron barrier": {"bar": "missed, with an error in a change of substrate of 0.63 eV, against a bar of 0.40 and 1.31 for predicting no change", "least_change_taken_as_resolved": "0.65 eV"}, "hole barrier": {"bar": "missed, with an error in a change of substrate of 0.80 eV, against a bar of 0.40 and 1.71 for predicting no change", "least_change_taken_as_resolved": "0.8 eV"}}, "failed": {"a barrier's change between two metals on one substrate": "an error of 0.44 eV, against a bar of 0.40 and 0.38 for predicting no change", "work of separation": "an error in a change of 1.04 J/m², against a bar of 0.45 and 0.54 for predicting no change"}}, "known_limit": "Against measurements of liquid metals on crystals with a gap, this method's works of separation did worse than predicting no change. They are those of ideal, clean faces, and can be many times the measured ones, above all on diamond, SiC and nitrides. Where our DFT code holds a lanthanide's 4f shell in the core, it uses pslibrary's PAW files with an added f projector. That projector was set by agreement with VASP, so a repeat in VASP isn't wholly independent.", "warnings": ["The 4f electrons of Ho are held in the core, as for a trivalent atom, by pslibrary's PAW files with an added f projector that was set by agreement with VASP.", "Nothing tests how far the two crystals would react in time, or whether this interface could be grown. Other faces, endings or oxygen contents can give very different values."], "caution": "Some of these results are doubtful; see the notes after them.", "substrate": {"formula": "HgI2", "space_group": "P4_2/nmc", "lattice_lengths_A": [4.403, 4.403, 12.571], "face": "(001)", "cells_in_the_ending": 1, "outer_planes_before_relaxing": "I, Hg at 1.8 Å", "on_the_relaxed_bare_face": "each element's outermost atom lies at a depth of 0.0 Å for I and 1.8 Å for Hg", "hse06_gap_eV": 1.77, "r2scan_rvv10_gap_without_spin_orbit_coupling_eV": 1.47, "spin_orbit_coupling_included": true, "bare_ionisation_energy_eV": 6.25, "bare_electron_affinity_eV": 4.48}, "film": {"formula": "HoHg", "space_group": "Pm-3m", "lattice_lengths_A": [3.66, 3.66, 3.66], "face": "(111)", "cells_in_the_ending": 1, "outer_planes_before_relaxing": "Ho, Hg at 1.1 Å, Ho at 2.1 Å", "on_the_relaxed_bare_face": "each element's outermost atom lies at a depth of 0.0 Å for Ho and 0.7 Å for Hg", "note": "The lattice lengths are the unstrained crystal's, and the bare levels the strained film's.", "bare_work_function_eV": 2.82}, "fit": "5 cells of HoHg(111) on 6 of HgI₂(001), with [1-21] along [100], in 116.3 Å² and 132 atoms; the film is strained by +2.1% and −1.8% in the plane and +0.1% along its normal", "values": {"electron_barrier_eV": 0.21, "hole_barrier_eV": 1.55, "work_of_separation_J_per_m2": 1.93, "shortest_distance_across_A": 2.91, "interface_dipole_eV": -1.87}, "standard_errors": {"electron_barrier_eV": 0.2, "hole_barrier_eV": 0.2, "interface_dipole_eV": 0.2}, "definitions": {"electron_barrier_eV": "The substrate's conduction edge less the Fermi level.", "hole_barrier_eV": "The Fermi level less the substrate's valence edge.", "work_of_separation_J_per_m2": "The energy to part the interface into two relaxed slabs, with the film still strained.", "shortest_distance_across_A": "The shortest distance between an atom of the substrate and one of the film.", "interface_dipole_eV": "How far joining raises the film's levels against the substrate's, from where a common vacuum level puts them.", "standard_errors": "Rough allowances for tied endings, a field in a slab, charge in r²SCAN's bands or a semimetal's gap on the k-mesh. They aren't statistical, and leave out the method's own error."}, "search": ["the learned potential PET-MAD, with D3's dispersion, relaxed 32 placings of 2 pairs of endings, and has a work of separation of 1.92 J/m² for this one", "HgI₂ ends, before relaxing and in one cell of its face, in I, Hg at 1.8 Å", "HoHg ends, before relaxing and in one cell of its face, in Ho, Hg at 1.1 Å, Ho at 2.1 Å", "the potential has no spin, and was given Y in place of Ho"], "other_endings": ["in the same DFT with HoHg ending in Hg, Ho at 1.1 Å, Hg at 2.1 Å, which ranks 0.59 J/m² behind: electron barrier −0.02 eV, hole barrier 1.79 eV, dipole −0.53 eV and work of separation 1.39 J/m², with a bare work function of 3.92 eV for HoHg and Ho–I nearest across (its joined cell's furthest atom, of Hg, moved 4.97 Å; less sure, for charge in r²SCAN's own bands, a negative barrier, a rearranged joined cell and the start of a reaction or of mixing)"], "bonding": "shortest distance across 2.91 Å (Ho–I, the film's atom first); contacts within 1.17 times their covalent radii and 0.7 Å of both atoms' shortest: Ho–I 15.5 per nm² at 2.91–3.57 Å, Ho–Hg 4.3 per nm² at 3.03–3.48 Å", "structure": {"cell_A": [[-8.805, 0.0, 0.0], [-4.403, -13.208, 0.0], [0.0, 0.0, 50.4]], "symbols": "I Hg I I Hg I I Hg I I Hg I I Hg I I Hg I I Hg I I Hg I I Hg I I Hg I I Hg I I Hg I I Hg I I Hg I I Hg I I Hg I I Hg I I Hg I I Hg I I Hg I I Hg I I Hg I I Hg I I Hg I Hg Ho Hg Ho Hg Ho Hg Ho Hg Ho Hg Ho Hg Ho Hg Ho Hg Ho Hg Ho Hg Ho Hg Ho Hg Ho Hg Ho Hg Ho Hg Ho Hg Ho Hg Ho Hg Ho Hg Ho Hg Ho Hg Ho Hg Ho Hg Ho Hg Ho Hg Ho Hg Ho Hg Ho Hg Ho Hg Ho", "substrate_atoms": 72, "positions_from_the_learned_potential_A": [[-6.59, -8.81, 7.19], [-8.79, -8.81, 8.96], [-8.79, -6.61, 10.73], [-6.6, -8.81, 13.37], [-6.6, -6.6, 15.14], [-8.81, -6.6, 16.91], [-6.6, -8.81, 19.66], [-8.81, -8.81, 21.43], [-8.81, -6.6, 23.2], [-6.68, -9.12, 25.93], [-6.62, -6.49, 25.87], [-8.18, -6.43, 30.36], [-6.59, -4.4, 7.19], [-8.79, -4.41, 8.96], [-8.79, -2.2, 10.73], [-6.6, -4.4, 13.37], [-6.6, -2.2, 15.14], [-8.81, -2.2, 16.91], [-6.6, -4.4, 19.66], [-8.81, -4.4, 21.43], [-8.81, -2.2, 23.2], [-6.55, -3.84, 26.08], [-0.05, -0.06, 26.88], [-6.78, -0.15, 30.54], [-10.99, -8.81, 7.19], [-4.39, -8.81, 8.96], [-4.39, -6.61, 10.73], [-11.01, -8.81, 13.37], [-2.2, -6.6, 15.14], [-4.4, -6.6, 16.91], [-11.01, -8.81, 19.66], [-4.4, -8.81, 21.43], [-4.4, -6.6, 23.2], [-10.85, -9.27, 26.24], [-10.94, -6.64, 26.13], [-4.57, -6.59, 28.58], [-2.19, -4.4, 7.19], [-4.39, -4.41, 8.96], [-4.39, -2.2, 10.73], [-2.2, -4.4, 13.37], [-2.2, -2.2, 15.14], [-4.4, -2.2, 16.91], [-2.2, -4.4, 19.66], [-4.4, -4.4, 21.43], [-4.4, -2.2, 23.2], [-2.12, -4.02, 26.19], [-8.37, -3.24, 28.49], [-3.38, -3.28, 30.4], [-2.19, -0.0, 7.19], [-4.39, -0.01, 8.96], [-8.79, -11.01, 10.73], [-2.2, 0.0, 13.37], [-6.6, -11.01, 15.14], [-8.81, -11.01, 16.91], [-2.2, 0.0, 19.66], [-4.4, 0.0, 21.43], [-8.81, -11.01, 23.2], [-2.56, -0.1, 25.93], [-1.12, -0.79, 29.54], [-7.89, -11.09, 29.23], [-6.59, -0.0, 7.19], [-8.79, -0.01, 8.96], [-4.39, -11.01, 10.73], [-6.6, 0.0, 13.37], [-11.01, -11.01, 15.14], [-4.4, -11.01, 16.91], [-6.6, 0.0, 19.66], [0.0, 0.0, 21.43], [-4.4, -11.01, 23.2], [-6.2, -0.06, 26.48], [-4.49, -10.43, 28.1], [-11.42, -9.12, 30.69], [-2.68, -3.56, 43.21], [-10.07, -6.2, 42.32], [-8.62, -3.55, 41.35], [-2.77, -3.56, 40.19], [-10.12, -6.19, 39.13], [-8.67, -3.56, 38.05], [-2.8, -3.56, 36.99], [-10.18, -6.18, 35.95], [-8.77, -3.56, 34.74], [-3.04, -3.43, 33.68], [-10.45, -6.04, 32.94], [-9.09, -3.57, 31.46], [-7.09, -6.2, 43.21], [-5.67, -8.84, 42.32], [-4.22, -6.19, 41.35], [-7.17, -6.2, 40.19], [-5.72, -8.84, 39.13], [-4.27, -6.2, 38.05], [-7.2, -6.2, 36.99], [-5.72, -8.84, 35.98], [-4.39, -6.21, 34.78], [-7.36, -6.25, 33.67], [-5.77, -8.82, 32.85], [-4.37, -6.33, 31.45], [-7.09, -11.48, 43.21], [-1.27, -0.91, 42.32], [-4.22, -11.48, 41.35], [-7.17, -11.48, 40.19], [-1.32, -0.91, 39.13], [-4.27, -11.48, 38.05], [-7.2, -11.48, 36.99], [-1.29, -0.94, 35.94], [-4.1, -11.55, 34.37], [-7.1, -11.48, 33.98], [-1.3, -0.83, 32.86], [-5.05, -11.3, 31.0], [-11.49, -8.84, 43.21], [-10.07, -11.48, 42.32], [-8.62, -8.84, 41.35], [-11.58, -8.84, 40.19], [-10.12, -11.48, 39.13], [-8.67, -8.84, 38.05], [-11.6, -8.84, 36.99], [-10.21, -11.5, 36.03], [-8.66, -8.79, 34.77], [-11.58, -8.87, 33.81], [-9.96, -11.5, 33.07], [-8.42, -9.27, 31.54], [-7.09, -0.91, 43.21], [-5.67, -3.56, 42.32], [-4.22, -0.91, 41.35], [-7.17, -0.92, 40.19], [-5.72, -3.55, 39.13], [-4.27, -0.91, 38.05], [-7.2, -0.91, 36.99], [-5.79, -3.56, 35.9], [-4.3, -0.88, 34.72], [-7.13, -0.99, 33.59], [-6.06, -3.74, 32.71], [-3.77, -0.21, 31.23]], "relaxed_positions_A": [[-6.59, -8.81, 7.19], [-8.79, -8.81, 8.96], [-8.79, -6.61, 10.73], [-6.6, -8.81, 13.37], [-6.6, -6.6, 15.14], [-8.81, -6.6, 16.91], [-6.6, -8.81, 19.66], [-8.81, -8.81, 21.43], [-8.81, -6.6, 23.2], [-6.68, -9.1, 25.94], [-6.62, -6.48, 26.05], [-8.28, -6.46, 30.31], [-6.59, -4.4, 7.19], [-8.79, -4.41, 8.96], [-8.79, -2.2, 10.73], [-6.6, -4.4, 13.37], [-6.6, -2.2, 15.14], [-8.81, -2.2, 16.91], [-6.6, -4.4, 19.66], [-8.81, -4.4, 21.43], [-8.81, -2.2, 23.2], [-6.54, -3.85, 26.15], [-0.13, -0.25, 27.14], [-6.74, -0.21, 30.55], [-10.99, -8.81, 7.19], [-4.39, -8.81, 8.96], [-4.39, -6.61, 10.73], [-11.01, -8.81, 13.37], [-2.2, -6.6, 15.14], [-4.4, -6.6, 16.91], [-11.01, -8.81, 19.66], [-4.4, -8.81, 21.43], [-4.4, -6.6, 23.2], [-10.85, -9.24, 26.29], [-10.93, -6.62, 26.32], [-4.56, -6.65, 28.65], [-2.19, -4.4, 7.19], [-4.39, -4.41, 8.96], [-4.39, -2.2, 10.73], [-2.2, -4.4, 13.37], [-2.2, -2.2, 15.14], [-4.4, -2.2, 16.91], [-2.2, -4.4, 19.66], [-4.4, -4.4, 21.43], [-4.4, -2.2, 23.2], [-2.07, -4.0, 26.28], [-8.3, -3.18, 28.64], [-3.37, -3.24, 30.41], [-2.19, -0.0, 7.19], [-4.39, -0.01, 8.96], [-8.79, -11.01, 10.73], [-2.2, 0.0, 13.37], [-6.6, -11.01, 15.14], [-8.81, -11.01, 16.91], [-2.2, 0.0, 19.66], [-4.4, 0.0, 21.43], [-8.81, -11.01, 23.2], [-2.51, 0.08, 25.73], [-1.09, -0.79, 29.68], [-7.87, -11.2, 29.24], [-6.59, -0.0, 7.19], [-8.79, -0.01, 8.96], [-4.39, -11.01, 10.73], [-6.6, 0.0, 13.37], [-11.01, -11.01, 15.14], [-4.4, -11.01, 16.91], [-6.6, 0.0, 19.66], [0.0, 0.0, 21.43], [-4.4, -11.01, 23.2], [-6.31, -0.01, 26.38], [-4.51, -10.49, 28.19], [-11.33, -9.16, 30.72], [-2.7, -3.56, 43.08], [-10.09, -6.2, 42.19], [-8.64, -3.56, 41.22], [-2.79, -3.56, 40.05], [-10.14, -6.2, 38.99], [-8.69, -3.56, 37.92], [-2.82, -3.56, 36.86], [-10.19, -6.21, 35.89], [-8.74, -3.65, 34.77], [-3.05, -3.42, 33.63], [-10.49, -6.0, 32.92], [-8.99, -3.58, 31.55], [-7.1, -6.2, 43.08], [-5.69, -8.84, 42.19], [-4.24, -6.2, 41.22], [-7.19, -6.2, 40.05], [-5.74, -8.84, 38.99], [-4.28, -6.2, 37.92], [-7.22, -6.2, 36.86], [-5.72, -8.84, 35.92], [-4.42, -6.15, 34.77], [-7.38, -6.3, 33.6], [-5.76, -8.82, 32.81], [-4.46, -6.28, 31.54], [-7.1, -11.49, 43.08], [-1.29, -0.92, 42.19], [-4.24, -11.48, 41.22], [-7.19, -11.49, 40.05], [-1.34, -0.92, 38.99], [-4.28, -11.48, 37.92], [-7.22, -11.48, 36.86], [-1.29, -0.94, 35.85], [-4.1, -11.55, 34.33], [-7.08, -11.46, 33.93], [-1.27, -0.82, 32.82], [-4.98, -11.32, 31.1], [-11.51, -8.84, 43.08], [-10.09, -11.48, 42.19], [-8.64, -8.84, 41.22], [-11.6, -8.85, 40.05], [-10.14, -11.48, 38.99], [-8.69, -8.84, 37.92], [-11.62, -8.84, 36.86], [-10.24, -11.49, 35.97], [-8.65, -8.85, 34.72], [-11.59, -8.85, 33.77], [-9.91, -11.48, 33.06], [-8.35, -9.31, 31.51], [-7.1, -0.92, 43.08], [-5.69, -3.56, 42.19], [-4.24, -0.92, 41.22], [-7.19, -0.92, 40.05], [-5.74, -3.56, 38.99], [-4.28, -0.92, 37.92], [-7.22, -0.92, 36.86], [-5.81, -3.53, 35.88], [-4.28, -0.86, 34.72], [-7.11, -0.97, 33.58], [-6.08, -3.78, 32.77], [-3.79, -0.25, 31.3]], "largest_force_eV_per_A": 0.061}, "notes_on_the_results": {"warnings": ["The Fermi level has reached r²SCAN's own conduction band, whose carriers hold it back, so the barriers are less sure. The edges are read just behind the relaxed atoms.", "The joined cell has rearranged, moving an atom of Hg in HgI₂ by 3.7 Å, and another search could end elsewhere.", "The crystals have begun to react or mix, and the values include that. These atoms have lost at least half of their shortest bonds to their own crystal, and are bonded to the other: 5 I of HgI₂ (from Hg to Ho) and 2 Hg of HgI₂ (from I to Ho)."]}, "run_times": ["structure search with the learned potential PET-MAD and D3 (132 atoms): 449 s on 16 vCPUs (AMD EPYC).", "r²SCAN+rVV10 potentials and edges of a bulk crystal in our DFT code (6 atoms): 5 s on 16 vCPUs (AMD EPYC).", "HSE06 band edges of a bulk crystal in our DFT code (6 atoms): 13 s on 16 vCPUs (AMD EPYC).", "r²SCAN+rVV10 relaxation of a slab in our DFT code, 5 runs (60 to 132 atoms): 68 to 1,757 s each on 16 vCPUs (AMD EPYC, Intel Xeon).", "r²SCAN+rVV10 single point of a slab in our DFT code, 2 runs (132 atoms): 357 to 649 s each on 60 vCPUs (AMD EPYC).", "r²SCAN+rVV10 single point of a slab in our DFT code, 3 runs (60 to 72 atoms): 135 to 153 s each on 16 vCPUs (AMD EPYC)."]}